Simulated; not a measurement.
{"series": "The size of Os on a site of In in crystals with a gap, at the charge +1", "what_changes": "the host", "about": "These values are gathered from the members' own records, and the series may have further members that aren't given here. A pair of members is compared in the methods that have both. The methods disagree on it if two put it in opposite orders, each by more than any stated margin, and it's otherwise too close to tell if one is within that margin. Signs are counted likewise. A percentage is null where the mean size is within the margin. Agreement between methods doesn't show that they're right.", "quantities": [{"quantity": "the relaxation volume with the Fermi level tied to the conduction band's edge, in Å³", "methods_and_checks": ["Plane-wave PAW DFT, from supercells' stresses, with each method on its own lattice. Against measurements, and as a share of their mean size, HSE06 missed the volumes of 12 dopants in Si, Ge, GaAs and diamond by 20% on average, the pressure shifts of 16 levels in Si, Ge, GaAs and InP by 19%, and the traceless dipoles of 6 defects in Si and diamond by 26%, with every clear sign right. Most of those levels' shifts are largely the band's own. No other host was checked, and so no oxide or nitride."], "members": [{"member": "bixbyite In2O3", "HSE06": 0.9, "DD-r²SCAN": 1.0, "r²SCAN": 0.8}, {"member": "zinc-blende InP", "HSE06": -0.8, "DD-r²SCAN": -0.6, "r²SCAN": -1.0}], "agreement": {"margin": 0.7, "all methods": {"on_each_member's_sign": {"agree": 1, "disagree": 0, "too_close_to_tell": 1}, "on_each_pair's_order": {"agree": 1, "disagree": 0}}, "DD-r²SCAN against HSE06": {"on_each_member's_sign": {"agree": 1, "disagree": 0, "too_close_to_tell": 1}, "on_each_pair's_order": {"agree": 1, "disagree": 0}, "mean_difference": 0.15, "mean_absolute_difference_as_percent_of_the_mean_size": 17.6, "mean_absolute_difference_in_changes_between_members_as_percent_of_their_mean_size": 5.9}, "r²SCAN against HSE06": {"on_each_member's_sign": {"agree": 2, "disagree": 0}, "on_each_pair's_order": {"agree": 1, "disagree": 0}, "mean_difference": -0.15, "mean_absolute_difference_as_percent_of_the_mean_size": 17.6, "mean_absolute_difference_in_changes_between_members_as_percent_of_their_mean_size": 5.9}}}]}